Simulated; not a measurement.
{"material": "Pnma Ca₂Ge(001) on F-43m ZnSe(111)A", "family": "junctions of semiconductors and insulators", "design": {"substrate": "ZnSe", "film": "Ca2Ge", "fit": 1}, "method": "One abrupt interface between two stoichiometric slabs in vacuum, at 0 K, with the film strained to the substrate. Indices are on the axes of each space group's standard setting. Each crystal was relaxed beforehand in r²SCAN+rVV10 in VASP. The learned potential PET-MAD ranked its faces and endings, and with D3 chose the arrangement, and but for magnetic metals and some other magnets set the film's thinning and inner displacements and each slab's far face, which DFT holds as they are. r²SCAN+rVV10 in our DFT code (PAW, 480 eV, dipole correction) relaxed up to 6 Å on each side of the interface, and the same atoms of each slab alone, for up to three pairs of endings. The values are those of the pair with the highest work of separation less the cost of its two cuts, which is the potential's less what the bare slabs gain in DFT. Band edges are those of the unstrained bulk crystals in HSE06, plus any spin–orbit shift from r²SCAN in VASP, lined up by the atoms' potentials in each slab's middle, and followed to the interface along any field there.", "check_against_measurements": {"summary": "The valence offsets were compared with published measurements on 103 pairs, whatever face was measured, and the conduction offsets on 40, many of them derived from measured gaps. They were 0.91 and 0.93 eV off (root mean square). Half of the valence offsets were within 0.38 eV, but 19 missed by over 1 eV, and the worst by 3.9 eV. Sorted afterwards, those with a face that is said to be made neutral by a partly filled plane, or with a warning of a field, did no better than predicting no change, and those with a gap of over 6 eV were about 1.2 eV off. The work and the dipole are unchecked. About a fifth of the library was added after this comparison: most of its magnets, ordered alloys and semimetals, every crystal of over 24 atoms, and those with Pr, Nd or a noble gas.", "properties": {"valence offset": {"bar": "missed, with a mean error in a change of 0.92 eV, against a bar of 0.35 and 1.76 for predicting no change", "least_change_taken_as_resolved": "0.95 eV"}, "conduction offset": {"bar": "missed, with a mean error in a change of 0.70 eV, against a bar of 0.35 and 1.42 for predicting no change", "least_change_taken_as_resolved": "0.95 eV"}}}, "known_limit": "Our DFT code often warns that a k-mesh, which is shifted off Γ, lacks the crystal's symmetry. For 107 bulk crystals with that warning, the HSE06 gaps were within 0.1 eV of VASP's. Its effect on the slabs is untested.", "warnings": ["Nothing tests how far the two crystals would react in time, or whether this interface could be grown. Other faces, endings or oxygen contents can give very different values."], "caution": "Some of these results are doubtful; see the notes after them.", "substrate": {"formula": "ZnSe", "space_group": "F-43m", "lattice_lengths_A": [5.645, 5.645, 5.645], "face": "(111)A", "cells_in_the_ending": 4, "outer_planes_before_relaxing": "Zn₃, Se₄ at 0.8 Å", "on_the_relaxed_bare_face": "each element's outermost atom lies at a depth of 0.0 Å for Zn and 0.1 Å for Se", "hse06_gap_eV": 2.34, "r2scan_rvv10_gap_without_spin_orbit_coupling_eV": 1.87, "spin_orbit_coupling_included": true, "bare_ionisation_energy_eV": 5.52, "bare_electron_affinity_eV": 3.17}, "film": {"formula": "Ca2Ge", "space_group": "Pnma", "lattice_lengths_A": [7.615, 4.823, 8.999], "face": "(001)", "cells_in_the_ending": 1, "outer_planes_before_relaxing": "Ca, CaGe at 0.8 Å, CaGe at 2.4 Å", "on_the_relaxed_bare_face": "each element's outermost atom lies at a depth of 0.0 Å for Ca and 0.6 Å for Ge", "note": "The lattice lengths are the unstrained crystal's, and the bare levels the strained film's.", "hse06_gap_eV": 0.69, "r2scan_rvv10_gap_without_spin_orbit_coupling_eV": 0.56, "spin_orbit_coupling_included": true, "bare_ionisation_energy_eV": 2.75, "bare_electron_affinity_eV": 2.06}, "fit": "3 cells of Ca₂Ge(001) on 8 of ZnSe(111)A, with [100] along [10-1], in 110.4 Å² and 202 atoms; the film is strained by +4.8% and −4.4% in the plane and +0.6% along its normal", "values": {"valence_offset_eV": 1.73, "conduction_offset_eV": 0.09, "work_of_separation_J_per_m2": 1.2, "shortest_distance_across_A": 2.43, "interface_dipole_eV": -1.03, "alignment": "between types I and II, as the two conduction edges are nearly level"}, "standard_errors": {}, "definitions": {"valence_offset_eV": "The film's valence edge less the substrate's.", "conduction_offset_eV": "The film's conduction edge less the substrate's.", "work_of_separation_J_per_m2": "The energy to part the interface into two relaxed slabs, with the film still strained.", "shortest_distance_across_A": "The shortest distance between an atom of the substrate and one of the film.", "interface_dipole_eV": "How far joining raises the film's levels against the substrate's, from where a common vacuum level puts them."}, "search": ["the learned potential PET-MAD, with D3's dispersion, relaxed 32 placings of 2 pairs of endings, and has a work of separation of 1.27 J/m² for this one", "ZnSe(111)A is made neutral by a partly filled outer plane, and ends, before relaxing and in 4 cells of its face, in Zn₃, Se₄ at 0.8 Å", "Ca₂Ge ends, before relaxing and in one cell of its face, in Ca, CaGe at 0.8 Å, CaGe at 2.4 Å"], "other_endings": ["in the same DFT with ZnSe ending in Se, Zn₄ at 2.4 Å, which ranks 0.17 J/m² behind: valence offset +2.05 eV, conduction offset +0.40 eV, dipole −1.51 eV and work of separation 1.16 J/m², with a bare ionisation energy of 6.31 eV for ZnSe and Ge–Zn nearest across (its joined cell's furthest atom, of Zn, moved 2.09 Å; less sure, for charge in r²SCAN's own bands, a rearranged joined cell and a rearranged bare slab)"], "bonding": "shortest distance across 2.43 Å (Ge–Zn, the film's atom first); contacts within 1.17 times their covalent radii and 0.7 Å of both atoms' shortest: Ge–Zn 4.5 per nm² at 2.43–2.72 Å, Ca–Se 10.0 per nm² at 2.86–3.22 Å, Ca–Zn 8.2 per nm² at 2.87–3.42 Å", "structure": {"cell_A": [[7.983, 0.0, 0.0], [0.0, 13.827, 0.0], [0.0, 0.0, 57.6]], "symbols": "Zn Se Se Se Se Zn Zn Zn Zn Se Se Se Se Zn Zn Zn Zn Se Se Se Se Zn Zn Zn Zn Se Se Se Se Zn Zn Zn Zn Se Se Se Se Zn Zn Zn Zn Se Se Se Se Zn Zn Zn Zn Se Se Se Se Zn Zn Zn Zn Se Se Se Se Zn Zn Zn Zn Se Se Se Se Zn Zn Zn Zn Se Se Se Se Zn Zn Zn Zn Se Se Se Se Zn Zn Zn Zn Se Se Se Se Zn Zn Zn Zn Se Se Se Se Zn Zn Zn Zn Se Se Se Se Zn Zn Zn Ca Ge Ca Ca Ge Ca Ca Ge Ca Ca Ge Ca Ca Ge Ca Ca Ge Ca Ca Ge Ca Ca Ge Ca Ca Ge Ca Ca Ge Ca Ca Ge Ca Ca Ge Ca Ca Ge Ca Ca Ge Ca Ca Ge Ca Ca Ge Ca Ca Ge Ca Ca Ge Ca Ca Ge Ca Ca Ge Ca Ca Ge Ca Ca Ge Ca Ca Ge Ca Ca Ge Ca Ca Ge Ca Ca Ge Ca Ca Ge Ca Ca Ge Ca Ca Ge Ca Ca Ge Ca", "substrate_atoms": 112, "positions_from_the_learned_potential_A": [[1.98, 8.05, 6.95], [2.01, 5.81, 7.75], [4.04, 2.28, 7.74], [6.0, 5.76, 7.61], [7.92, 2.27, 7.71], [0.15, 13.75, 8.66], [5.99, 3.61, 8.66], [3.86, 13.75, 8.67], [1.98, 3.44, 8.48], [0.0, 13.82, 11.09], [5.99, 3.46, 11.09], [3.99, 13.83, 11.09], [1.99, 3.45, 10.96], [2.0, 1.15, 11.86], [7.98, 4.61, 11.86], [5.99, 1.15, 11.86], [3.99, 4.61, 11.86], [2.0, 1.15, 14.31], [7.98, 4.61, 14.31], [5.99, 1.15, 14.31], [3.99, 4.61, 14.31], [3.99, 2.3, 15.12], [2.0, 5.76, 15.12], [0.0, 2.3, 15.12], [5.99, 5.76, 15.12], [3.99, 2.3, 17.56], [2.0, 5.76, 17.56], [0.0, 2.3, 17.56], [5.99, 5.76, 17.56], [5.99, 3.46, 18.38], [3.99, 6.91, 18.38], [2.0, 3.46, 18.38], [0.0, 6.91, 18.38], [5.99, 3.46, 20.82], [3.99, 6.91, 20.82], [2.0, 3.46, 20.82], [0.0, 6.91, 20.82], [0.0, 4.61, 21.64], [2.0, 1.15, 21.64], [3.99, 4.61, 21.64], [5.99, 1.15, 21.64], [0.02, 4.61, 24.1], [1.97, 1.22, 24.06], [4.11, 4.59, 24.09], [6.0, 1.08, 24.1], [2.07, 5.66, 24.87], [4.01, 2.27, 24.83], [6.06, 5.84, 24.92], [7.94, 2.31, 24.91], [2.32, 5.55, 27.26], [4.02, 2.14, 27.31], [6.2, 5.97, 27.46], [7.81, 2.32, 27.37], [5.82, 3.65, 27.21], [2.54, 0.14, 29.08], [2.04, 3.32, 28.21], [5.97, 1.14, 6.95], [6.0, 12.73, 7.75], [0.05, 9.2, 7.74], [2.0, 12.67, 7.61], [3.93, 9.18, 7.71], [4.14, 6.83, 8.66], [2.0, 10.53, 8.66], [7.85, 6.83, 8.67], [5.97, 10.36, 8.48], [4.0, 6.91, 11.09], [2.0, 10.37, 11.09], [7.98, 6.91, 11.09], [5.98, 10.37, 10.96], [5.99, 8.07, 11.86], [3.99, 11.52, 11.86], [2.0, 8.07, 11.86], [7.98, 11.52, 11.86], [5.99, 8.07, 14.31], [3.99, 11.52, 14.31], [2.0, 8.07, 14.31], [7.98, 11.52, 14.31], [0.0, 9.22, 15.12], [5.99, 12.67, 15.12], [3.99, 9.22, 15.12], [2.0, 12.67, 15.12], [0.0, 9.22, 17.56], [5.99, 12.67, 17.56], [3.99, 9.22, 17.56], [2.0, 12.67, 17.56], [2.0, 10.37, 18.38], [0.0, 0.0, 18.38], [5.99, 10.37, 18.38], [3.99, -0.0, 18.38], [2.0, 10.37, 20.82], [0.0, 0.0, 20.82], [5.99, 10.37, 20.82], [3.99, -0.0, 20.82], [3.99, 11.52, 21.64], [5.99, 8.07, 21.64], [0.0, 11.52, 21.64], [2.0, 8.07, 21.64], [3.97, 11.51, 24.12], [5.95, 8.11, 24.11], [7.94, 11.57, 24.09], [2.01, 8.0, 24.09], [5.93, 12.66, 25.05], [0.03, 9.24, 24.71], [1.99, 12.75, 24.82], [3.91, 9.22, 24.97], [5.63, 12.61, 27.56], [0.1, 9.24, 27.2], [1.61, 12.83, 27.18], [3.86, 9.14, 27.49], [2.0, 10.67, 28.25], [0.66, 7.0, 28.18], [5.92, 10.3, 27.33], [7.22, 2.3, 50.65], [5.54, 4.6, 50.03], [2.52, 4.6, 50.03], [4.64, 2.3, 48.52], [1.56, 2.3, 48.34], [7.36, 4.6, 47.64], [3.4, 4.6, 46.29], [5.59, 2.29, 45.71], [0.75, 2.3, 45.37], [6.34, 4.59, 44.04], [1.49, 4.6, 43.71], [3.71, 2.28, 43.13], [7.7, 2.29, 41.77], [5.48, 4.6, 41.18], [2.35, 4.59, 40.85], [4.74, 2.3, 39.52], [1.6, 2.29, 39.18], [7.37, 4.61, 38.6], [3.37, 4.6, 37.24], [5.59, 2.29, 36.66], [0.75, 2.3, 36.32], [6.34, 4.59, 34.99], [1.49, 4.6, 34.66], [3.73, 2.33, 34.04], [7.64, 2.23, 32.69], [5.48, 4.54, 32.02], [2.47, 4.62, 31.83], [4.67, 2.23, 30.28], [1.67, 2.2, 30.41], [7.62, 4.58, 29.69], [7.22, 11.51, 50.65], [5.54, 13.82, 50.03], [2.52, 13.82, 50.03], [4.64, 11.51, 48.52], [1.56, 11.51, 48.34], [7.36, 13.82, 47.64], [3.4, 13.82, 46.29], [5.59, 11.51, 45.71], [0.75, 11.52, 45.37], [6.34, 13.81, 44.04], [1.49, 13.82, 43.71], [3.71, 11.5, 43.13], [7.7, 11.5, 41.77], [5.48, 13.82, 41.18], [2.35, 13.81, 40.85], [4.74, 11.51, 39.52], [1.6, 11.51, 39.18], [7.37, 0.0, 38.6], [3.37, 13.82, 37.24], [5.59, 11.51, 36.66], [0.75, 11.52, 36.32], [6.34, 13.81, 34.99], [1.49, 13.82, 34.66], [3.73, 11.45, 34.04], [7.66, 11.59, 32.76], [5.53, 13.81, 32.09], [2.48, 13.82, 32.01], [4.62, 11.59, 30.21], [1.6, 11.6, 30.48], [7.64, 13.76, 29.23], [7.22, 6.9, 50.65], [5.54, 9.21, 50.03], [2.52, 9.21, 50.03], [4.64, 6.9, 48.52], [1.56, 6.91, 48.34], [7.36, 9.21, 47.64], [3.4, 9.21, 46.29], [5.59, 6.9, 45.71], [0.75, 6.91, 45.37], [6.34, 9.2, 44.04], [1.49, 9.21, 43.71], [3.71, 6.89, 43.13], [7.7, 6.89, 41.77], [5.48, 9.21, 41.18], [2.35, 9.2, 40.85], [4.74, 6.91, 39.52], [1.6, 6.9, 39.18], [7.37, 9.22, 38.6], [3.37, 9.21, 37.24], [5.59, 6.9, 36.66], [0.75, 6.91, 36.32], [6.34, 9.2, 34.99], [1.49, 9.21, 34.66], [3.71, 6.91, 34.05], [7.45, 6.87, 32.74], [5.45, 9.28, 32.11], [2.51, 9.18, 31.83], [4.09, 6.82, 29.33], [1.29, 6.92, 30.53], [7.59, 9.24, 30.03]], "relaxed_positions_A": [[1.98, 8.05, 6.95], [2.01, 5.81, 7.75], [4.04, 2.28, 7.74], [6.0, 5.76, 7.61], [7.92, 2.27, 7.71], [0.15, 13.75, 8.66], [5.99, 3.61, 8.66], [3.86, 13.75, 8.67], [1.98, 3.44, 8.48], [0.0, 13.82, 11.09], [5.99, 3.46, 11.09], [3.99, 13.83, 11.09], [1.99, 3.45, 10.96], [2.0, 1.15, 11.86], [7.98, 4.61, 11.86], [5.99, 1.15, 11.86], [3.99, 4.61, 11.86], [2.0, 1.15, 14.31], [7.98, 4.61, 14.31], [5.99, 1.15, 14.31], [3.99, 4.61, 14.31], [3.99, 2.3, 15.12], [2.0, 5.76, 15.12], [0.0, 2.3, 15.12], [5.99, 5.76, 15.12], [3.99, 2.3, 17.56], [2.0, 5.76, 17.56], [0.0, 2.3, 17.56], [5.99, 5.76, 17.56], [5.99, 3.46, 18.38], [3.99, 6.91, 18.38], [2.0, 3.46, 18.38], [0.0, 6.91, 18.38], [5.99, 3.46, 20.82], [3.99, 6.91, 20.82], [2.0, 3.46, 20.82], [0.0, 6.91, 20.82], [0.0, 4.61, 21.64], [2.0, 1.15, 21.64], [3.99, 4.61, 21.64], [5.99, 1.15, 21.64], [0.02, 4.62, 24.09], [1.98, 1.23, 24.05], [4.12, 4.6, 24.07], [5.99, 1.09, 24.09], [2.07, 5.65, 24.89], [4.01, 2.28, 24.86], [6.07, 5.86, 24.94], [7.94, 2.31, 24.93], [2.34, 5.56, 27.26], [4.03, 2.14, 27.32], [6.22, 5.99, 27.45], [7.82, 2.35, 27.38], [5.83, 3.66, 27.19], [2.49, 0.01, 29.17], [2.06, 3.31, 28.21], [5.97, 1.14, 6.95], [6.0, 12.73, 7.75], [0.05, 9.2, 7.74], [2.0, 12.67, 7.61], [3.93, 9.18, 7.71], [4.14, 6.83, 8.66], [2.0, 10.53, 8.66], [7.85, 6.83, 8.67], [5.97, 10.36, 8.48], [4.0, 6.91, 11.09], [2.0, 10.37, 11.09], [7.98, 6.91, 11.09], [5.98, 10.37, 10.96], [5.99, 8.07, 11.86], [3.99, 11.52, 11.86], [2.0, 8.07, 11.86], [7.98, 11.52, 11.86], [5.99, 8.07, 14.31], [3.99, 11.52, 14.31], [2.0, 8.07, 14.31], [7.98, 11.52, 14.31], [0.0, 9.22, 15.12], [5.99, 12.67, 15.12], [3.99, 9.22, 15.12], [2.0, 12.67, 15.12], [0.0, 9.22, 17.56], [5.99, 12.67, 17.56], [3.99, 9.22, 17.56], [2.0, 12.67, 17.56], [2.0, 10.37, 18.38], [0.0, 0.0, 18.38], [5.99, 10.37, 18.38], [3.99, 0.0, 18.38], [2.0, 10.37, 20.82], [0.0, 0.0, 20.82], [5.99, 10.37, 20.82], [3.99, 0.0, 20.82], [3.99, 11.52, 21.64], [5.99, 8.07, 21.64], [0.0, 11.52, 21.64], [2.0, 8.07, 21.64], [3.96, 11.52, 24.11], [5.94, 8.12, 24.09], [7.94, 11.56, 24.08], [2.01, 8.0, 24.07], [5.94, 12.66, 25.06], [0.03, 9.23, 24.72], [1.99, 12.76, 24.83], [3.9, 9.23, 24.98], [5.6, 12.6, 27.54], [0.11, 9.23, 27.2], [1.58, 12.86, 27.17], [3.84, 9.16, 27.47], [1.98, 10.71, 28.21], [0.67, 7.0, 28.17], [5.92, 10.28, 27.32], [7.22, 2.3, 50.66], [5.54, 4.6, 50.04], [2.51, 4.61, 50.04], [4.63, 2.3, 48.53], [1.55, 2.3, 48.35], [7.36, 4.6, 47.65], [3.39, 4.6, 46.31], [5.59, 2.29, 45.72], [0.74, 2.3, 45.39], [6.33, 4.59, 44.05], [1.48, 4.6, 43.72], [3.7, 2.28, 43.14], [7.69, 2.29, 41.78], [5.47, 4.6, 41.2], [2.34, 4.59, 40.86], [4.73, 2.3, 39.53], [1.6, 2.29, 39.19], [7.36, 4.61, 38.61], [3.37, 4.61, 37.25], [5.59, 2.29, 36.67], [0.74, 2.3, 36.33], [6.33, 4.59, 35.0], [1.48, 4.6, 34.67], [3.72, 2.36, 34.09], [7.64, 2.23, 32.7], [5.48, 4.55, 32.03], [2.47, 4.61, 31.84], [4.67, 2.24, 30.3], [1.67, 2.17, 30.39], [7.6, 4.56, 29.69], [7.22, 11.51, 50.66], [5.54, 13.82, 50.04], [2.51, 13.82, 50.04], [4.63, 11.52, 48.53], [1.55, 11.52, 48.35], [7.36, 13.82, 47.65], [3.39, 13.82, 46.31], [5.59, 11.51, 45.72], [0.74, 11.52, 45.39], [6.33, 13.81, 44.05], [1.48, 13.82, 43.72], [3.7, 11.5, 43.14], [7.69, 11.5, 41.78], [5.47, 13.82, 41.2], [2.34, 13.81, 40.86], [4.73, 11.52, 39.53], [1.6, 11.51, 39.19], [7.36, 0.0, 38.61], [3.37, 13.82, 37.25], [5.59, 11.51, 36.67], [0.74, 11.52, 36.33], [6.33, 13.81, 35.0], [1.48, 13.82, 34.67], [3.72, 11.43, 34.08], [7.66, 11.59, 32.77], [5.55, 13.81, 32.05], [2.52, 13.82, 32.04], [4.64, 11.54, 30.24], [1.62, 11.61, 30.47], [7.58, 13.78, 29.23], [7.22, 6.91, 50.66], [5.54, 9.21, 50.04], [2.51, 9.21, 50.04], [4.63, 6.91, 48.53], [1.55, 6.91, 48.35], [7.36, 9.21, 47.65], [3.39, 9.21, 46.31], [5.59, 6.9, 45.72], [0.74, 6.91, 45.39], [6.33, 9.2, 44.05], [1.48, 9.21, 43.72], [3.7, 6.89, 43.14], [7.69, 6.9, 41.78], [5.47, 9.21, 41.2], [2.34, 9.2, 40.86], [4.73, 6.91, 39.53], [1.6, 6.9, 39.19], [7.36, 9.22, 38.61], [3.37, 9.22, 37.25], [5.59, 6.9, 36.67], [0.74, 6.91, 36.33], [6.33, 9.2, 35.0], [1.48, 9.21, 34.67], [3.71, 6.91, 34.11], [7.46, 6.87, 32.75], [5.45, 9.26, 32.12], [2.5, 9.17, 31.86], [4.12, 6.84, 29.36], [1.29, 6.92, 30.52], [7.58, 9.24, 30.04]], "largest_force_eV_per_A": 0.009}, "notes_on_the_results": {"warnings": ["ZnSe's bare levels, and so the dipole, are those of its partly filled plane, and may be far from a real surface's. So may the line-up, where the crystals hardly bond.", "The joined cell has rearranged, moving an atom of Zn in ZnSe by 1.8 Å and an atom of Ca in Ca₂Ge by 1.3 Å, and another search could end elsewhere.", "The crystals have begun to react or mix, and the values include that. These atoms have lost at least half of their shortest bonds to their own crystal, and are bonded to the other: 1 Zn of ZnSe (from Se to Ge)."]}, "run_times": ["structure search with the learned potential PET-MAD and D3 (202 atoms): 670 s on 16 vCPUs (AMD EPYC).", "r²SCAN+rVV10 potentials and edges of a bulk crystal in our DFT code, 2 runs (2 to 12 atoms): 5 to 6 s each on 16 vCPUs (AMD EPYC, Intel Xeon).", "HSE06 band edges of a bulk crystal in our DFT code, 2 runs (2 to 12 atoms): 6 to 10 s each on 16 vCPUs (AMD EPYC).", "r²SCAN+rVV10 relaxation of a slab in our DFT code, 5 runs (90 to 202 atoms): 102 to 1,630 s each on 16 vCPUs (AMD EPYC, Intel Xeon).", "r²SCAN+rVV10 single point of a slab in our DFT code, 2 runs (202 atoms): 439 to 825 s each on 60 vCPUs (Intel Xeon).", "r²SCAN+rVV10 single point of a slab in our DFT code, 3 runs (90 to 112 atoms): 65 to 168 s each on 16 vCPUs (AMD EPYC, Intel Xeon)."]}